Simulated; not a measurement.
{"property": "nucleation of a metal on a surface: a small cluster, flat against heaped", "metal": "Zn", "atoms": 6, "substrate": "monolayer MoTe₂", "series": ["Zn clusters on monolayer MoTe₂, by the number of atoms", "Clusters of 6 atoms on monolayer MoTe₂, by the metal", "Clusters of 6 Zn atoms, by the substrate"], "slab": "It's one free-standing layer. Its cell has 48 atoms.", "method": "Plane-wave PAW DFT, with a dipole correction, a 2×2 k-mesh and 0.03 eV of Gaussian smearing, from which the energies are extrapolated to none. r²SCAN+rVV10 (cutoff 450 eV) chose the structures. PBEsol (420 eV) and rev-vdW-DF2 (420 eV) relaxed those again wherever they give a value, with no wider search. Each of these has its own lattice constant. HSE06+D3(BJ) (420 eV) gives single points on r²SCAN+rVV10's structures. In the DFT code each final energy had a search for lower electronic states with collinear spins, which doesn't try every magnetic order. There is no spin–orbit, zero-point or thermal term, and no vibrations were calculated. The free atom is in each method's lowest state, which needn't be the real atom's.", "search": "The learned potentials PET-MAD-S v1.6.0 and PET-OMat-S v1.0.0 (with D3) and a third one relaxed 490 random, grown and altered starts, and any that split or came within 4.3 Å of its periodic image was dropped. r²SCAN+rVV10 at 450 eV on a 1×1 k-mesh shifted off Γ began to relax 21 of their low structures, and went on with 8, of which 4 had the full settings. A potential also chose some of the relaxations' steps, but every structure here ends on DFT's own forces (at most 0.06 eV/Å, or 0.08 in the other relaxed methods).", "definitions": "A cluster is heaped if an atom sits on top of others, or stands over 1.2 Å above one and clearly further from the slab, so an upright one counts. Any other is called flat, and can be tilted, puckered or even three-dimensional. Either may be a saddle. One under which a bond of the slab has parted counts apart, as reacted. Reactions, alloying and defects weren't searched for. But for their difference, the energies are of the lower of flat and heaped, and a positive binding is a gain.", "known_errors": "This method missed our own marks against measurements. In r²SCAN+rVV10, dimers' binding on metals had a median error of 47% (0.09 eV; always guessing the measured median gives 34%), too strong in 6 of 14, with the right sign in 10 of 11 changes over 0.1 eV. Lone atoms' binding, nearly all on metals, had a median error of 26% (0.53 eV; always guessing the measured median gives 15%), too strong in 21 of 26, with the right sign in 48 of 62 changes over 0.1 eV. Whether the flat cluster of six is the lower gave the observed wetting in 50 of 59 pairs, and wrongly said 'wets' in 9 and 'does not wet' in 0, while guessing that metals alone are wetted gets 50. No nitride, silica or passivated face was among these. A search of twice the effort from another seed, on 25 random pairs of this sort, ended over 0.1 eV lower for 8 of 129 structures and as much higher for 1 (by at most 1.2 eV, or 11% of that one's binding against free atoms). It found 6 forms that the first hadn't, and missed 3. With a denser mesh (and a metal one layer thicker) or a wider sheet, the binding per atom of 12 clusters of four against free atoms moved by at most 0.09 eV (2%). Heaped less flat moved by at most 0.11 eV (10% of its mean size), but for one case whose new search missed the lowest heap, by 2.0 eV.", "doubts": ["Some of these results are doubtful; see the notes after them."], "energies_eV": {"heaped less flat, for the whole cluster (positive if flat is lower)": {"r²SCAN+rVV10": 0.0, "PBEsol": -0.06, "rev-vdW-DF2": -0.1, "HSE06+D3(BJ)": 0.13}, "binding per atom, against lone adatoms": {"r²SCAN+rVV10": 0.37, "PBEsol": 0.37, "rev-vdW-DF2": 0.18, "HSE06+D3(BJ)": 0.12}, "binding of the last atom, against a lone adatom": {"r²SCAN+rVV10": 0.44, "PBEsol": 0.43, "rev-vdW-DF2": 0.18}, "energy per atom over the bulk metal": {"r²SCAN+rVV10": 1.11, "PBEsol": 1.01, "rev-vdW-DF2": 0.77}, "binding per atom, against free atoms": {"r²SCAN+rVV10": 0.58, "PBEsol": 0.57, "rev-vdW-DF2": 0.34, "HSE06+D3(BJ)": 0.59}, "binding against two clusters, of 4 and 2 atoms": {"r²SCAN+rVV10": 0.74, "PBEsol": 0.71, "rev-vdW-DF2": 0.38, "HSE06+D3(BJ)": 0.48}, "binding against two clusters, of 3 and 3 atoms": {"r²SCAN+rVV10": 0.53, "PBEsol": 0.47, "rev-vdW-DF2": 0.23}}, "agreement_on_the_sign": {"heaped less flat, for the whole cluster (positive if flat is lower)": "the methods disagree", "binding per atom, against lone adatoms": "all 4 methods agree"}, "structures_in_r²SCAN+rVV10": {"surface_cell_ang": [[14.16, 0.0], [7.08, 12.26]], "flat": {"shape": "planar", "raised_atoms": 0, "distances_between_neighbours_ang": [2.45, 2.48, 2.48, 2.51, 2.52, 2.53], "each_atom's_nearest_in_the_slab_ang": ["Te 3.09", "Te 3.03", "Te 3.13, Te 3.32, Te 3.33", "Te 3.03, Te 3.14", "Te 3.08, Te 3.25", "Te 3.07, Te 3.39"], "heights_over_the_clean_slab's_highest_atom_but_H_ang": [2.77, 2.98, 2.52, 2.52, 2.57, 2.66], "largest_move_of_a_slab_atom_but_H_ang": 0.05, "bader_charge_e": 0.4, "atoms'_Hirshfeld_moments_muB": [0.0, 0.0, 0.0, 0.0, 0.0, 0.0], "moment_of_the_cell_muB": 0.0, "highest_filled_and_lowest_empty_level_on_the_mesh_from_the_vacuum_eV": [-4.16, -3.77], "binding_within_the_cluster_lifted_off_and_frozen_eV": 1.35, "binding_of_that_frozen_cluster_to_the_slab_eV": 2.13, "distance_to_its_periodic_image_ang": 7.5, "atoms_from_its_middle_ang": ["Zn 1.61 -0.93 0.10", "Zn -0.78 -1.42 0.31", "Zn -2.65 -2.98 -0.15", "Zn 2.50 1.41 -0.15", "Zn 0.49 2.91 -0.10", "Zn -1.17 1.01 -0.01"], "nearest_slab_atoms_ang": ["Te -0.89 -1.76 -2.70", "Te 0.87 1.30 -2.70", "Te -2.67 1.31 -2.67", "Te 2.64 -1.78 -2.68", "Te -2.67 -4.84 -2.67", "Te 4.40 1.29 -2.65", "Te -0.89 4.37 -2.66", "Te -4.43 -1.77 -2.66"]}, "heaped": {"shape": "three-dimensional", "raised_atoms": 1, "distances_between_neighbours_ang": [2.52, 2.54, 2.56, 2.59, 2.59, 2.64, 2.71, 2.74, 2.79, 2.91, 2.97], "each_atom's_nearest_in_the_slab_ang": ["Te 3.68", "Te 3.01, Te 3.30", "Te 3.40", "Te 3.15, Te 3.53", "Te 5.33", "Te 3.09, Te 3.44, Te 3.50"], "heights_over_the_clean_slab's_highest_atom_but_H_ang": [3.65, 2.58, 3.0, 2.75, 4.94, 2.6], "largest_move_of_a_slab_atom_but_H_ang": 0.04, "bader_charge_e": 0.23, "atoms'_Hirshfeld_moments_muB": [0.0, 0.0, 0.0, 0.0, 0.0, 0.0], "moment_of_the_cell_muB": 0.0, "highest_filled_and_lowest_empty_level_on_the_mesh_from_the_vacuum_eV": [-4.79, -3.89], "binding_within_the_cluster_lifted_off_and_frozen_eV": 2.11, "binding_of_that_frozen_cluster_to_the_slab_eV": 1.36, "distance_to_its_periodic_image_ang": 9.3, "atoms_from_its_middle_ang": ["Zn 0.65 -2.39 0.40", "Zn 1.78 -0.39 -0.67", "Zn -1.08 -0.61 -0.25", "Zn 0.21 1.84 -0.50", "Zn 0.75 -0.09 1.68", "Zn -2.30 1.64 -0.65"], "nearest_slab_atoms_ang": ["Te 2.66 0.90 -3.25", "Te -0.90 0.89 -3.30", "Te 0.87 -2.20 -3.27", "Te -4.43 0.89 -3.25", "Te -2.65 3.96 -3.25"]}}, "states_in_HSE06+D3(BJ)": {"flat": {"moment_of_the_cell_muB": 0.0, "highest_filled_and_lowest_empty_level_on_the_mesh_from_the_vacuum_eV": [-4.04, -3.5]}, "heaped": {"moment_of_the_cell_muB": 0.0, "highest_filled_and_lowest_empty_level_on_the_mesh_from_the_vacuum_eV": [-4.71, -3.61]}, "clean slab": {"band_edges_from_the_vacuum_on_a_3x3_mesh_through_Gamma_eV": [-5.21, -3.7]}, "D3's_part_of_heaped_less_flat_which_can_jump_with_coordination_eV": 0.34}, "lone_adatom": {"binding_against_the_free_atom_eV": {"r²SCAN+rVV10": 0.21, "PBEsol": 0.2, "rev-vdW-DF2": 0.15, "HSE06+D3(BJ)": 0.47}, "in_r²SCAN+rVV10": {"each_atom's_nearest_in_the_slab_ang": ["Te 3.48"], "heights_over_the_clean_slab's_highest_atom_but_H_ang": [2.81], "largest_move_of_a_slab_atom_but_H_ang": 0.02, "bader_charge_e": 0.04, "atoms'_Hirshfeld_moments_muB": [0.0], "moment_of_the_cell_muB": 0.0, "highest_filled_and_lowest_empty_level_on_the_mesh_from_the_vacuum_eV": [-5.22, -3.84]}}, "free_atom's_unpaired_electrons": {"r²SCAN+rVV10": 0.0, "PBEsol": 0.0, "rev-vdW-DF2": 0.0, "HSE06+D3(BJ)": 0.0}, "bulk_metal_cohesive_energy_eV": {"r²SCAN+rVV10": 1.69, "PBEsol": 1.58, "rev-vdW-DF2": 1.1}, "clean_slab_in_r²SCAN+rVV10": {"band_edges_from_the_vacuum_on_a_3x3_mesh_through_Gamma_eV": [-5.07, -3.9]}, "other_runs": "Those of the lone adatom, the clean slab and the other references are in this pair's record of two atoms, and each smaller cluster's in its own.", "notes_on_the_results": {"doubts": ["With 6 Zn a learned potential gave a lower structure that came too near its periodic image, such as an endless chain, so a larger cell may hold a lower and longer shape."]}, "run_times": ["relaxations with a learned potential, and not DFT, 5 runs (54 atoms): 1 to 27 s each on one shared H100.", "search for a cluster's structures on the learned potential PET-MAD-S v1.6.0 (54 atoms): 161 s on 8 vCPUs (Intel Xeon).", "search for a cluster's structures on the learned potential PET-OMat-S v1.0.0 (54 atoms): 403 s on 8 vCPUs (AMD EPYC).", "r²SCAN+rVV10 points of a first look at a cluster, in the DFT code, 8 runs (54 atoms): 12 to 16 s each on one H100.", "r²SCAN+rVV10 points of a first look at a cluster (first steps chosen on PET-MAD-S v1.6.0, corrected to them), in the DFT code, 4 runs (54 atoms): 18 to 32 s each on one H100.", "r²SCAN+rVV10 points of a first look at a cluster (first steps chosen on PET-OMat-S v1.0.0, corrected to them), in the DFT code, 9 runs (54 atoms): 17 to 21 s each on one H100.", "r²SCAN+rVV10 points that relax a cluster, in the DFT code (54 atoms): 12 s on one H100.", "r²SCAN+rVV10 points that relax a cluster (first steps chosen on PET-MAD-S v1.6.0, corrected to them), in the DFT code, 2 runs (54 atoms): 22 to 24 s each on one H100.", "r²SCAN+rVV10 points that relax a cluster (first steps chosen on PET-OMat-S v1.0.0, corrected to them), in the DFT code, 5 runs (54 atoms): 15 to 44 s each on one H100.", "r²SCAN+rVV10 points that relax a cluster, with the search for lower states, in the DFT code (54 atoms): 29 s on one H100.", "r²SCAN+rVV10 points that relax a cluster, with the search for lower states (first steps chosen on PET-MAD-S v1.6.0, corrected to them), in the DFT code (54 atoms): 31 s on one H100.", "r²SCAN+rVV10 points that relax a cluster, with the search for lower states (first steps chosen on PET-OMat-S v1.0.0, corrected to them), in the DFT code, 2 runs (54 atoms): 30 to 72 s each on one H100.", "PBEsol points that relax a cluster, with the search for lower states (first steps chosen on PET-MAD-S v1.6.0, corrected to them), in the DFT code (54 atoms): 25 s on one H100.", "rev-vdW-DF2 points that relax a cluster, with the search for lower states (first steps chosen on PET-MAD-S v1.6.0, corrected to them), in the DFT code (54 atoms): 30 s on one H100.", "HSE06+D3(BJ) single point of a cluster on its slab, with the search for lower states, in the DFT code, 2 runs (54 atoms): 58 to 60 s each on one H100.", "r²SCAN+rVV10 single points of a cluster lifted off its slab, with the search for lower states, in the DFT code, 2 runs (6 atoms): 9 to 10 s each on one H100.", "PBEsol points that relax a cluster, with the search for lower states (first steps chosen on PET-OMat-S v1.0.0, corrected to them), in the DFT code (54 atoms): 25 s on one H100.", "rev-vdW-DF2 points that relax a cluster, with the search for lower states (first steps chosen on PET-OMat-S v1.0.0, corrected to them), in the DFT code (54 atoms): 24 s on one H100."]}